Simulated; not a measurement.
{"material": "Pmc2₁ AlInN₂(110) [wurtzite (10-10)] on P2₁/c HfO₂(10-1)", "family": "junctions of semiconductors and insulators", "design": {"substrate": "HfO2", "film": "AlInN2", "fit": 1}, "method": "One abrupt interface between two stoichiometric slabs in vacuum, at 0 K, with the film strained to the substrate. Indices are on the axes of each space group's standard setting. Each crystal was relaxed beforehand in r²SCAN+rVV10 in VASP. The learned potential PET-MAD ranked its faces and endings, and with D3 chose the arrangement, and but for magnetic metals and some other magnets set the film's thinning and inner displacements and each slab's far face, which DFT holds as they are. r²SCAN+rVV10 in our DFT code (PAW, 480 eV, dipole correction) relaxed up to 6 Å on each side of the interface, and the same atoms of each slab alone, for up to three pairs of endings. The values are those of the pair with the highest work of separation less the cost of its two cuts, which is the potential's less what the bare slabs gain in DFT. Band edges are those of the unstrained bulk crystals in HSE06, plus any spin–orbit shift from r²SCAN in VASP, lined up by the atoms' potentials in each slab's middle, and followed to the interface along any field there.", "check_against_measurements": {"summary": "The valence offsets were compared with published measurements on 103 pairs, whatever face was measured, and the conduction offsets on 40, many of them derived from measured gaps. They were 0.91 and 0.93 eV off (root mean square). Half of the valence offsets were within 0.38 eV, but 19 missed by over 1 eV, and the worst by 3.9 eV. Sorted afterwards, those with a face that is said to be made neutral by a partly filled plane, or with a warning of a field, did no better than predicting no change, and those with a gap of over 6 eV were about 1.2 eV off. The work and the dipole are unchecked. About a fifth of the library was added after this comparison: most of its magnets, ordered alloys and semimetals, every crystal of over 24 atoms, and those with Pr, Nd or a noble gas.", "properties": {"valence offset": {"bar": "missed, with a mean error in a change of 0.92 eV, against a bar of 0.35 and 1.76 for predicting no change", "least_change_taken_as_resolved": "0.95 eV"}, "conduction offset": {"bar": "missed, with a mean error in a change of 0.70 eV, against a bar of 0.35 and 1.42 for predicting no change", "least_change_taken_as_resolved": "0.95 eV"}}}, "warnings": ["AlInN₂ is a small ordered cell, which stands for a crystal whose mixed atoms are usually disordered. Its gap and band edges may differ from a random one's by a few tenths of an eV.", "Nothing tests how far the two crystals would react in time, or whether this interface could be grown. Other faces, endings or oxygen contents can give very different values."], "caution": "Some of these results are doubtful; see the notes after them.", "substrate": {"formula": "HfO2", "space_group": "P2_1/c", "lattice_lengths_A": [5.093, 5.17, 5.267], "face": "(10-1)", "cells_in_the_ending": 1, "outer_planes_before_relaxing": "O, HfO at 0.7 Å, HfO at 1.1 Å, O₂ at 1.9 Å (the cut goes through a plane of O₂, and leaves it partly filled, with O)", "on_the_relaxed_bare_face": "each element's outermost atom lies at a depth of 0.0 Å for O and 1.0 Å for Hf", "hse06_gap_eV": 5.67, "r2scan_rvv10_gap_without_spin_orbit_coupling_eV": 4.57, "spin_orbit_coupling_included": true, "bare_ionisation_energy_eV": 7.58, "bare_electron_affinity_eV": 1.91}, "film": {"formula": "AlInN2", "space_group": "Pmc2_1", "lattice_lengths_A": [3.288, 5.762, 5.368], "face": "(110)", "cells_in_the_ending": 1, "outer_planes_before_relaxing": "AlInN₂, AlInN₂ at 1.0 Å, AlInN₂ at 2.9 Å", "on_the_relaxed_bare_face": "each element's outermost atom lies at a depth of 0.0 Å for N, 0.0 Å for In and 0.4 Å for Al", "note": "The lattice lengths are the unstrained crystal's, and the bare levels the strained film's.", "hse06_gap_eV": 2.51, "r2scan_rvv10_gap_without_spin_orbit_coupling_eV": 1.75, "spin_orbit_coupling_included": true, "bare_ionisation_energy_eV": 6.06, "bare_electron_affinity_eV": 3.54}, "fit": "1 cell of AlInN₂(110) on 1 of HfO₂(10-1), with [001] along [010], in 34.6 Å² and 116 atoms; the film is strained by +1.0% and −3.7% in the plane and +1.1% along its normal", "values": {"valence_offset_eV": 1.02, "conduction_offset_eV": -2.13, "work_of_separation_J_per_m2": 2.43, "shortest_distance_across_A": 1.81, "interface_dipole_eV": -0.5, "alignment": "straddling (type I), with the lower conduction edge in AlInN₂ and the higher valence edge in AlInN₂"}, "standard_errors": {}, "definitions": {"valence_offset_eV": "The film's valence edge less the substrate's.", "conduction_offset_eV": "The film's conduction edge less the substrate's.", "work_of_separation_J_per_m2": "The energy to part the interface into two relaxed slabs, with the film still strained.", "shortest_distance_across_A": "The shortest distance between an atom of the substrate and one of the film.", "interface_dipole_eV": "How far joining raises the film's levels against the substrate's, from where a common vacuum level puts them."}, "search": ["the learned potential PET-MAD, with D3's dispersion, relaxed 32 placings, and has a work of separation of 2.39 J/m² for this one", "HfO₂ ends, before relaxing and in one cell of its face, in O, HfO at 0.7 Å, HfO at 1.1 Å, O₂ at 1.9 Å (the cut goes through a plane of O₂, and leaves it partly filled, with O)", "AlInN₂ ends, before relaxing and in one cell of its face, in AlInN₂, AlInN₂ at 1.0 Å, AlInN₂ at 2.9 Å", "AlInN₂'s indices are on its ordered cell's axes, and its (110) is the (10-10) face of its parent wurtzite"], "other_endings": [], "bonding": "shortest distance across 1.81 Å (Al–O, the film's atom first); contacts within 1.17 times their covalent radii and 0.7 Å of both atoms' shortest: Al–O 2.9 per nm² at 1.81 Å, N–Hf 5.8 per nm² at 2.15–2.21 Å", "structure": {"cell_A": [[5.17, 0.0, 0.0], [0.0, 6.701, 0.0], [0.0, 0.0, 53.76]], "symbols": "O Hf O O Hf O O Hf O O Hf O O Hf O O Hf O O Hf O O Hf O O Hf O O Hf O O Hf O O Hf O O Hf O O Hf O O Hf O O Hf O O Hf O O Hf O O Hf O O Hf O N In Al N N Al In N N In Al N N Al In N N In Al N N Al In N N In Al N N Al In N N In Al N N Al In N N In Al N N Al In N N In Al N N Al In N", "substrate_atoms": 60, "positions_from_the_learned_potential_A": [[4.76, 5.87, 7.32], [5.0, 0.94, 8.26], [3.95, 2.89, 8.23], [1.23, 2.55, 8.44], [0.09, 4.4, 8.64], [0.97, 6.37, 9.28], [3.5, 0.72, 9.49], [2.74, 2.69, 9.93], [3.85, 4.68, 10.13], [1.33, 4.21, 10.47], [2.38, 6.15, 10.68], [1.71, 1.39, 11.21], [4.29, 2.51, 11.4], [4.95, 4.4, 12.05], [3.93, 6.39, 12.2], [1.25, 5.92, 12.47], [0.21, 1.22, 12.58], [0.85, 3.14, 13.24], [3.43, 4.24, 13.4], [2.8, 6.17, 14.04], [3.84, 1.45, 14.18], [1.33, 0.97, 14.44], [2.37, 2.94, 14.58], [1.74, 4.88, 15.21], [4.32, 5.98, 15.38], [4.96, 1.21, 16.01], [3.92, 3.19, 16.15], [1.25, 2.71, 16.41], [0.21, 4.68, 16.55], [0.85, 6.62, 17.19], [3.43, 1.02, 17.35], [2.8, 2.96, 17.99], [3.84, 4.93, 18.13], [1.33, 4.45, 18.39], [2.37, 6.43, 18.53], [1.74, 1.66, 19.16], [4.32, 2.76, 19.33], [4.96, 4.7, 19.96], [3.92, 6.67, 20.1], [1.25, 6.19, 20.36], [0.21, 1.47, 20.5], [0.85, 3.4, 21.14], [3.43, 4.5, 21.3], [2.79, 6.43, 21.94], [3.84, 1.7, 22.09], [1.32, 1.23, 22.35], [2.37, 3.21, 22.5], [1.68, 5.13, 23.06], [4.2, 6.28, 23.41], [4.96, 1.49, 23.94], [3.89, 3.38, 24.09], [1.27, 2.97, 24.32], [0.2, 4.91, 24.48], [0.94, 0.17, 25.0], [3.63, 1.36, 25.6], [2.72, 3.22, 26.03], [3.87, 5.1, 25.96], [1.34, 4.76, 26.24], [2.5, 6.52, 26.25], [1.25, 2.07, 26.96], [0.49, 4.87, 46.41], [2.54, 4.79, 46.41], [2.48, 1.39, 46.1], [0.76, 1.23, 46.44], [3.35, 6.57, 45.65], [0.05, 6.47, 45.59], [0.07, 2.99, 45.59], [3.09, 2.98, 45.41], [0.46, 6.52, 43.66], [2.62, 6.4, 43.59], [2.58, 3.03, 43.53], [0.73, 2.89, 43.52], [3.32, 1.51, 42.75], [0.01, 1.39, 42.67], [0.05, 4.67, 42.62], [3.06, 4.59, 42.55], [0.45, 1.43, 40.8], [2.61, 1.35, 40.76], [2.58, 4.66, 40.68], [0.73, 4.54, 40.61], [3.32, 3.14, 39.87], [5.17, 3.02, 39.79], [0.03, 6.32, 39.71], [3.04, 6.24, 39.67], [0.45, 3.08, 37.91], [2.61, 3.0, 37.87], [2.58, 6.3, 37.8], [0.73, 6.18, 37.72], [3.32, 4.78, 36.98], [5.17, 4.66, 36.9], [0.03, 1.27, 36.82], [3.04, 1.19, 36.78], [0.45, 4.73, 35.03], [2.61, 4.65, 34.99], [2.58, 1.25, 34.91], [0.73, 1.13, 34.83], [3.32, 6.43, 34.09], [5.17, 6.31, 34.02], [0.03, 2.91, 33.94], [3.04, 2.83, 33.9], [0.46, 6.34, 32.15], [2.63, 6.3, 32.07], [2.59, 2.89, 32.05], [0.74, 2.75, 31.96], [3.31, 1.4, 31.19], [5.16, 1.22, 31.18], [0.06, 4.52, 31.07], [3.07, 4.45, 31.01], [0.46, 1.23, 29.36], [2.62, 1.45, 29.18], [2.65, 4.55, 29.13], [0.8, 4.34, 29.05], [3.49, 3.15, 28.11], [0.15, 2.75, 28.24], [5.14, 6.12, 28.28], [2.99, 6.24, 28.31]], "relaxed_positions_A": [[4.76, 5.87, 7.32], [5.0, 0.94, 8.26], [3.95, 2.89, 8.23], [1.23, 2.55, 8.44], [0.09, 4.4, 8.64], [0.97, 6.37, 9.28], [3.5, 0.72, 9.49], [2.74, 2.69, 9.93], [3.85, 4.68, 10.13], [1.33, 4.21, 10.47], [2.38, 6.15, 10.68], [1.71, 1.39, 11.21], [4.29, 2.51, 11.4], [4.95, 4.4, 12.05], [3.93, 6.39, 12.2], [1.25, 5.92, 12.47], [0.21, 1.22, 12.58], [0.85, 3.14, 13.24], [3.43, 4.24, 13.4], [2.8, 6.17, 14.04], [3.84, 1.45, 14.18], [1.33, 0.97, 14.44], [2.37, 2.94, 14.58], [1.74, 4.88, 15.21], [4.32, 5.98, 15.38], [4.96, 1.21, 16.01], [3.92, 3.19, 16.15], [1.25, 2.71, 16.41], [0.21, 4.68, 16.55], [0.85, 6.62, 17.19], [3.43, 1.02, 17.35], [2.8, 2.96, 17.99], [3.84, 4.93, 18.13], [1.33, 4.45, 18.39], [2.37, 6.43, 18.53], [1.74, 1.66, 19.16], [4.32, 2.76, 19.33], [4.96, 4.7, 19.96], [3.92, 6.67, 20.1], [1.25, 6.19, 20.36], [0.21, 1.47, 20.5], [0.85, 3.4, 21.14], [3.43, 4.5, 21.3], [2.78, 6.44, 21.94], [3.84, 1.7, 22.09], [1.32, 1.24, 22.35], [2.37, 3.21, 22.49], [1.68, 5.14, 23.06], [4.2, 6.28, 23.4], [4.96, 1.5, 23.94], [3.89, 3.39, 24.08], [1.26, 2.98, 24.32], [0.19, 4.92, 24.47], [0.94, 0.17, 24.99], [3.64, 1.37, 25.59], [2.71, 3.23, 26.02], [3.86, 5.11, 25.94], [1.32, 4.79, 26.26], [2.51, 6.54, 26.23], [1.25, 2.05, 26.93], [0.49, 4.82, 46.4], [2.54, 4.74, 46.41], [2.48, 1.34, 46.09], [0.76, 1.18, 46.43], [3.35, 6.52, 45.64], [0.05, 6.42, 45.58], [0.06, 2.94, 45.58], [3.09, 2.93, 45.4], [0.46, 6.47, 43.65], [2.62, 6.36, 43.58], [2.57, 2.98, 43.52], [0.73, 2.84, 43.51], [3.32, 1.46, 42.75], [0.0, 1.35, 42.66], [0.05, 4.63, 42.62], [3.06, 4.54, 42.55], [0.45, 1.39, 40.8], [2.61, 1.31, 40.76], [2.58, 4.61, 40.68], [0.73, 4.49, 40.6], [3.31, 3.09, 39.86], [5.17, 2.97, 39.78], [0.02, 6.28, 39.71], [3.04, 6.19, 39.67], [0.45, 3.03, 37.91], [2.61, 2.95, 37.87], [2.58, 6.26, 37.79], [0.73, 6.14, 37.72], [3.31, 4.74, 36.98], [5.17, 4.62, 36.9], [0.02, 1.22, 36.82], [3.04, 1.14, 36.78], [0.45, 4.68, 35.02], [2.61, 4.6, 34.98], [2.58, 1.2, 34.91], [0.73, 1.08, 34.83], [3.31, 6.38, 34.09], [5.17, 6.26, 34.01], [0.02, 2.87, 33.93], [3.04, 2.78, 33.89], [0.46, 6.29, 32.15], [2.63, 6.26, 32.06], [2.59, 2.84, 32.04], [0.74, 2.69, 31.95], [3.31, 1.36, 31.19], [5.16, 1.17, 31.16], [0.06, 4.47, 31.05], [3.07, 4.4, 31.0], [0.45, 1.16, 29.33], [2.63, 1.42, 29.16], [2.65, 4.51, 29.12], [0.8, 4.28, 29.05], [3.49, 3.13, 28.09], [0.15, 2.7, 28.22], [5.16, 6.04, 28.21], [3.0, 6.21, 28.29]], "largest_force_eV_per_A": 0.064}, "notes_on_the_results": {"warnings": ["HfO₂'s bare levels, and so the dipole, are those of its partly filled plane, and may be far from a real surface's. So may the line-up, where the crystals hardly bond."]}, "run_times": ["structure search with the learned potential PET-MAD and D3 (116 atoms): 242 s on 16 vCPUs (Intel Xeon).", "r²SCAN+rVV10 potentials and edges of a bulk crystal in our DFT code, 2 runs (8 to 12 atoms): 5 to 13 s each on 16 vCPUs (AMD EPYC).", "HSE06 band edges of a bulk crystal in our DFT code, 2 runs (8 to 12 atoms): 9 s each on 16 vCPUs (AMD EPYC).", "r²SCAN+rVV10 relaxation of a slab in our DFT code, 3 runs (56 to 116 atoms): 52 to 580 s each on 16 vCPUs (AMD EPYC).", "r²SCAN+rVV10 single point of a slab in our DFT code, 3 runs (56 to 116 atoms): 19 to 179 s each on 16 vCPUs (AMD EPYC, Intel Xeon)."]}